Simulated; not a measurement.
{"material": "I4/mcm BaTe₂(112) on Amm2 BaTiO₃(010)", "family": "junctions of semiconductors and insulators", "design": {"substrate": "BaTiO3 Amm2", "film": "BaTe2", "fit": 1}, "method": "One abrupt interface between two stoichiometric slabs in vacuum, at 0 K, with the film strained to the substrate. Indices are on the axes of each space group's standard setting. Each crystal was relaxed beforehand in r²SCAN+rVV10 in VASP. The learned potential PET-MAD ranked its faces and endings, and with D3 chose the arrangement, and but for magnetic metals and some other magnets set the film's thinning and inner displacements and each slab's far face, which DFT holds as they are. r²SCAN+rVV10 in our DFT code (PAW, 480 eV, dipole correction) relaxed up to 6 Å on each side of the interface, and the same atoms of each slab alone, for up to three pairs of endings. The values are those of the pair with the highest work of separation less the cost of its two cuts, which is the potential's less what the bare slabs gain in DFT. Band edges are those of the unstrained bulk crystals in HSE06, plus any spin–orbit shift from r²SCAN in VASP, lined up by the atoms' potentials in each slab's middle, and followed to the interface along any field there.", "check_against_measurements": {"summary": "The valence offsets were compared with published measurements on 103 pairs, whatever face was measured, and the conduction offsets on 40, many of them derived from measured gaps. They were 0.91 and 0.93 eV off (root mean square). Half of the valence offsets were within 0.38 eV, but 19 missed by over 1 eV, and the worst by 3.9 eV. Sorted afterwards, those with a face that is said to be made neutral by a partly filled plane, or with a warning of a field, did no better than predicting no change, and those with a gap of over 6 eV were about 1.2 eV off. The work and the dipole are unchecked. About a fifth of the library was added after this comparison: most of its magnets, ordered alloys and semimetals, every crystal of over 24 atoms, and those with Pr, Nd or a noble gas.", "properties": {"valence offset": {"bar": "missed, with a mean error in a change of 0.92 eV, against a bar of 0.35 and 1.76 for predicting no change", "least_change_taken_as_resolved": "0.95 eV"}, "conduction offset": {"bar": "missed, with a mean error in a change of 0.70 eV, against a bar of 0.35 and 1.42 for predicting no change", "least_change_taken_as_resolved": "0.95 eV"}}}, "warnings": ["Nothing tests how far the two crystals would react in time, or whether this interface could be grown. Other faces, endings or oxygen contents can give very different values."], "caution": "Some of these results are doubtful; see the notes after them.", "substrate": {"formula": "BaTiO3", "space_group": "Amm2", "lattice_lengths_A": [3.972, 5.668, 5.683], "face": "(010)", "cells_in_the_ending": 1, "outer_planes_before_relaxing": "O, BaTiO at 1.4 Å, O₂ at 2.8 Å (the cut goes through a plane of O₂, and leaves it partly filled, with O)", "on_the_relaxed_bare_face": "each element's outermost atom lies at a depth of 0.0 Å for O, 1.1 Å for Ba and 1.2 Å for Ti", "hse06_gap_eV": 3.52, "r2scan_rvv10_gap_without_spin_orbit_coupling_eV": 2.44, "spin_orbit_coupling_included": true, "bare_ionisation_energy_eV": 6.99, "bare_electron_affinity_eV": 3.47}, "film": {"formula": "BaTe2", "space_group": "I4/mcm", "lattice_lengths_A": [7.206, 7.206, 8.941], "face": "(112)", "cells_in_the_ending": 1, "outer_planes_before_relaxing": "Te, Ba₂Te₂ at 0.9 Å, Te at 1.8 Å", "on_the_relaxed_bare_face": "each element's outermost atom lies at a depth of 0.0 Å for Te and 1.0 Å for Ba", "note": "The lattice lengths are the unstrained crystal's, and the bare levels the strained film's.", "hse06_gap_eV": 1.08, "r2scan_rvv10_gap_without_spin_orbit_coupling_eV": 0.75, "spin_orbit_coupling_included": true, "bare_ionisation_energy_eV": 3.93, "bare_electron_affinity_eV": 2.85}, "fit": "1 cell of BaTe₂(112) on 3 of BaTiO₃(010), with [11-1] along [10-1], in 67.7 Å² and 147 atoms; the film is strained by +2.3% and −4.2% in the plane and +0.5% along its normal", "values": {"valence_offset_eV": 3.1, "conduction_offset_eV": 0.66, "work_of_separation_J_per_m2": 0.95, "shortest_distance_across_A": 2.5, "interface_dipole_eV": 0.04, "alignment": "staggered (type II), with the lower conduction edge in BaTiO₃ and the higher valence edge in BaTe₂"}, "standard_errors": {"valence_offset_eV": 0.2, "conduction_offset_eV": 0.2, "interface_dipole_eV": 0.2}, "definitions": {"valence_offset_eV": "The film's valence edge less the substrate's.", "conduction_offset_eV": "The film's conduction edge less the substrate's.", "work_of_separation_J_per_m2": "The energy to part the interface into two relaxed slabs, with the film still strained.", "shortest_distance_across_A": "The shortest distance between an atom of the substrate and one of the film.", "interface_dipole_eV": "How far joining raises the film's levels against the substrate's, from where a common vacuum level puts them.", "standard_errors": "Rough allowances for tied endings, a field in a slab, charge in r²SCAN's bands or a semimetal's gap on the k-mesh. They aren't statistical, and leave out the method's own error."}, "search": ["the learned potential PET-MAD, with D3's dispersion, relaxed 32 placings, and has a work of separation of 0.99 J/m² for this one", "BaTiO₃ ends, before relaxing and in one cell of its face, in O, BaTiO at 1.4 Å, O₂ at 2.8 Å (the cut goes through a plane of O₂, and leaves it partly filled, with O)", "BaTe₂ ends, before relaxing and in one cell of its face, in Te, Ba₂Te₂ at 0.9 Å, Te at 1.8 Å"], "other_endings": [], "bonding": "shortest distance across 2.50 Å (Ba–O, the film's atom first); contacts within 1.17 times their covalent radii and 0.7 Å of both atoms' shortest: Ba–O 4.4 per nm² at 2.50–3.12 Å, Te–Ti 1.5 per nm² at 3.25 Å, Te–Ba 7.4 per nm² at 3.55–3.92 Å", "structure": {"cell_A": [[3.972, 5.683, 0.0], [-7.943, 5.683, 0.0], [0.0, 0.0, 56.0]], "symbols": "O Ba Ti O O O Ba Ti O O O Ba Ti O O O Ba Ti O O O Ba Ti O O O Ba Ti O O O Ba Ti O O O Ba Ti O O O Ba Ti O O O Ba Ti O O O Ba Ti O O O Ba Ti O O O Ba Ti O O O Ba Ti O O O Ba Ti O O O Ba Ti O O O Ba Ti O O O Ba Ti O O O Ba Ti O O O Ba Ti O O O Ba Ti O O Te Ba Ba Te Te Te Te Ba Ba Te Te Te Te Ba Ba Te Te Te Te Ba Ba Te Te Te Te Ba Ba Te Te Te Te Ba Ba Te Te Te Te Ba Ba Te Te Te", "substrate_atoms": 105, "positions_from_the_learned_potential_A": [[-1.99, 7.1, 6.54], [-3.97, 5.69, 7.6], [-1.98, 8.31, 7.78], [-3.98, 8.7, 7.69], [-1.99, 7.2, 9.2], [-5.96, 4.43, 9.08], [-3.97, 8.54, 10.58], [-5.95, 5.6, 10.53], [-3.97, 5.75, 10.53], [-5.96, 4.35, 11.94], [-1.99, 7.2, 11.99], [-3.97, 5.69, 13.38], [-1.99, 8.47, 13.38], [-3.97, 8.6, 13.38], [-1.99, 7.2, 14.78], [-5.96, 4.35, 14.82], [-3.97, 8.53, 16.22], [-5.96, 5.62, 16.22], [-3.97, 5.76, 16.22], [-5.96, 4.35, 17.61], [-1.99, 7.2, 17.66], [-3.97, 5.69, 19.05], [-1.99, 8.47, 19.05], [-3.97, 8.6, 19.05], [-1.99, 7.23, 20.47], [-5.94, 4.37, 20.51], [-3.99, 8.54, 21.89], [-6.01, 5.71, 21.83], [-3.94, 5.77, 21.95], [-5.95, 4.34, 23.29], [-1.93, 7.11, 23.49], [-3.99, 5.71, 24.94], [-2.07, 8.73, 24.6], [-3.98, 8.56, 24.68], [-1.88, 9.74, 26.06], [-5.96, 7.1, 6.54], [0.0, 0.01, 7.6], [-5.95, 8.31, 7.78], [-0.0, 3.01, 7.69], [-5.96, 7.2, 9.2], [1.98, 4.43, 9.08], [0.0, 2.85, 10.58], [1.99, 5.6, 10.53], [-0.0, 0.06, 10.53], [1.99, 4.35, 11.94], [-5.96, 7.2, 11.99], [0.0, 0.01, 13.38], [-5.96, 8.47, 13.38], [0.0, 2.92, 13.38], [-5.96, 7.2, 14.78], [1.99, 4.35, 14.82], [0.0, 2.85, 16.22], [1.99, 5.62, 16.22], [0.0, 0.08, 16.22], [1.99, 4.35, 17.61], [-5.96, 7.2, 17.66], [0.0, 0.01, 19.05], [-5.96, 8.47, 19.05], [0.0, 2.92, 19.05], [-5.94, 7.17, 20.46], [2.0, 4.32, 20.49], [-0.0, 2.88, 21.86], [1.92, 5.6, 21.88], [-7.89, 5.74, 21.88], [2.01, 4.42, 23.3], [-5.98, 7.16, 23.27], [3.93, 5.68, 24.75], [-6.03, 8.31, 24.77], [0.03, 3.02, 24.64], [-6.09, 7.04, 25.96], [1.98, 7.1, 6.54], [0.0, 5.69, 7.6], [-1.98, 2.63, 7.78], [-3.98, 3.01, 7.69], [-1.99, 1.51, 9.2], [-1.99, 4.43, 9.08], [-3.97, 2.85, 10.58], [-1.98, 5.6, 10.53], [-0.0, 5.75, 10.53], [-1.99, 4.35, 11.94], [-1.99, 1.51, 11.99], [0.0, 5.69, 13.38], [-1.99, 2.78, 13.38], [-3.97, 2.92, 13.38], [-1.99, 1.51, 14.78], [-1.99, 4.35, 14.82], [-3.97, 2.85, 16.22], [-1.99, 5.62, 16.22], [-0.0, 5.76, 16.22], [-1.99, 4.35, 17.61], [-1.99, 1.51, 17.66], [0.0, 5.69, 19.05], [-1.99, 2.78, 19.05], [-3.97, 2.92, 19.05], [-1.97, 1.52, 20.42], [-1.99, 4.37, 20.56], [-3.99, 2.86, 21.86], [-2.06, 5.64, 21.97], [0.04, 5.76, 21.9], [-1.96, 4.39, 23.37], [-1.94, 1.48, 23.22], [0.03, 5.72, 24.73], [-1.99, 2.69, 24.57], [-3.86, 2.93, 24.67], [-1.89, 1.57, 25.97], [-0.63, 0.76, 49.46], [0.06, 5.82, 48.4], [-3.79, 8.92, 48.43], [-2.81, 3.51, 48.67], [-4.86, 5.41, 48.45], [0.73, 2.39, 47.66], [-2.43, 6.8, 46.1], [-5.71, 6.17, 45.1], [-1.74, 3.38, 45.2], [-4.64, 9.62, 45.17], [1.1, 5.64, 45.11], [-1.13, 8.45, 44.23], [-0.13, 1.43, 42.68], [0.5, 6.54, 41.75], [-3.48, 9.39, 41.78], [-2.34, 4.33, 41.78], [-4.61, 5.91, 41.75], [1.11, 3.14, 40.85], [-1.86, 7.48, 39.3], [-5.2, 6.91, 38.38], [-1.24, 4.08, 38.4], [-4.07, 10.38, 38.4], [1.61, 6.28, 38.38], [-4.58, 3.51, 37.48], [0.39, 2.17, 35.92], [1.01, 7.28, 35.0], [-2.96, 10.13, 35.03], [-1.83, 5.07, 35.02], [-4.09, 6.65, 35.0], [1.63, 3.88, 34.1], [-1.34, 8.22, 32.55], [-4.72, 7.61, 31.65], [-0.77, 4.8, 31.57], [-3.64, 11.08, 31.67], [2.06, 7.02, 31.66], [-4.15, 4.29, 30.71], [0.81, 2.68, 29.25], [-2.62, 2.14, 28.27], [-6.48, 5.08, 28.23], [-1.42, 5.58, 27.99], [-3.62, 7.24, 28.33], [1.98, 4.42, 27.46]], "relaxed_positions_A": [[-1.99, 7.1, 6.54], [-3.97, 5.69, 7.6], [-1.98, 8.31, 7.78], [-3.98, 8.7, 7.69], [-1.99, 7.2, 9.2], [-5.96, 4.43, 9.08], [-3.97, 8.54, 10.58], [-5.95, 5.6, 10.53], [-3.97, 5.75, 10.53], [-5.96, 4.35, 11.94], [-1.99, 7.2, 11.99], [-3.97, 5.69, 13.38], [-1.99, 8.47, 13.38], [-3.97, 8.6, 13.38], [-1.99, 7.2, 14.78], [-5.96, 4.35, 14.82], [-3.97, 8.53, 16.22], [-5.96, 5.62, 16.22], [-3.97, 5.76, 16.22], [-5.96, 4.35, 17.61], [-1.99, 7.2, 17.66], [-3.97, 5.69, 19.05], [-1.99, 8.47, 19.05], [-3.97, 8.6, 19.05], [-1.99, 7.23, 20.46], [-5.94, 4.37, 20.49], [-3.99, 8.53, 21.89], [-6.01, 5.7, 21.83], [-3.95, 5.77, 21.92], [-5.95, 4.34, 23.28], [-1.95, 7.1, 23.44], [-3.97, 5.72, 24.95], [-2.01, 8.74, 24.6], [-3.98, 8.54, 24.67], [-1.91, 9.76, 26.04], [-5.96, 7.1, 6.54], [0.0, 0.01, 7.6], [-5.95, 8.31, 7.78], [-0.0, 3.01, 7.69], [-5.96, 7.2, 9.2], [1.98, 4.43, 9.08], [0.0, 2.85, 10.58], [1.99, 5.6, 10.53], [-0.0, 0.06, 10.53], [1.99, 4.35, 11.94], [-5.96, 7.2, 11.99], [0.0, 0.01, 13.38], [-5.96, 8.47, 13.38], [0.0, 2.92, 13.38], [-5.96, 7.2, 14.78], [1.99, 4.35, 14.82], [0.0, 2.85, 16.22], [1.99, 5.62, 16.22], [0.0, 0.08, 16.22], [1.99, 4.35, 17.61], [-5.96, 7.2, 17.66], [0.0, 0.01, 19.05], [-5.96, 8.47, 19.05], [0.0, 2.92, 19.05], [-5.95, 7.17, 20.44], [2.0, 4.32, 20.48], [-0.0, 2.88, 21.86], [1.93, 5.6, 21.88], [-7.9, 5.74, 21.87], [2.01, 4.42, 23.29], [-5.98, 7.16, 23.25], [3.94, 5.68, 24.77], [-6.0, 8.31, 24.75], [0.01, 3.01, 24.62], [-6.09, 7.05, 25.93], [1.98, 7.1, 6.54], [0.0, 5.69, 7.6], [-1.98, 2.63, 7.78], [-3.98, 3.01, 7.69], [-1.99, 1.51, 9.2], [-1.99, 4.43, 9.08], [-3.97, 2.85, 10.58], [-1.98, 5.6, 10.53], [-0.0, 5.75, 10.53], [-1.99, 4.35, 11.94], [-1.99, 1.51, 11.99], [0.0, 5.69, 13.38], [-1.99, 2.78, 13.38], [-3.97, 2.92, 13.38], [-1.99, 1.51, 14.78], [-1.99, 4.35, 14.82], [-3.97, 2.85, 16.22], [-1.99, 5.62, 16.22], [0.0, 5.76, 16.22], [-1.99, 4.35, 17.61], [-1.99, 1.51, 17.66], [0.0, 5.69, 19.05], [-1.99, 2.78, 19.05], [-3.97, 2.92, 19.05], [-1.97, 1.51, 20.42], [-1.99, 4.36, 20.54], [-3.98, 2.86, 21.86], [-2.06, 5.65, 21.97], [0.04, 5.76, 21.89], [-1.99, 4.39, 23.37], [-1.94, 1.48, 23.22], [0.04, 5.72, 24.71], [-1.97, 2.69, 24.57], [-3.9, 2.91, 24.66], [-1.92, 1.57, 25.96], [-0.68, 0.68, 49.47], [0.02, 5.74, 48.4], [-3.84, 8.84, 48.44], [-2.86, 3.43, 48.68], [-4.9, 5.33, 48.45], [0.68, 2.32, 47.67], [-2.47, 6.72, 46.1], [-5.76, 6.09, 45.1], [-1.78, 3.3, 45.21], [-4.68, 9.54, 45.17], [1.06, 5.56, 45.11], [-1.18, 8.37, 44.23], [-0.18, 1.35, 42.68], [0.45, 6.46, 41.76], [-3.53, 9.31, 41.78], [-2.39, 4.25, 41.78], [-4.65, 5.83, 41.76], [1.07, 3.06, 40.86], [-1.9, 7.4, 39.3], [-5.25, 6.83, 38.38], [-1.28, 4.0, 38.41], [-4.12, 10.3, 38.4], [1.56, 6.2, 38.38], [-4.63, 3.43, 37.48], [0.34, 2.09, 35.93], [0.97, 7.2, 35.01], [-3.01, 10.05, 35.03], [-1.87, 4.99, 35.03], [-4.13, 6.57, 35.0], [1.59, 3.8, 34.1], [-1.39, 8.14, 32.55], [-4.78, 7.54, 31.67], [-0.78, 4.73, 31.6], [-3.68, 10.98, 31.69], [2.03, 6.97, 31.65], [-4.16, 4.22, 30.74], [0.78, 2.64, 29.22], [-2.65, 2.11, 28.29], [-6.48, 5.02, 28.28], [-1.43, 5.56, 27.93], [-3.65, 7.2, 28.34], [1.97, 4.41, 27.47]], "largest_force_eV_per_A": 0.052}, "notes_on_the_results": {"warnings": ["BaTiO₃'s bare levels, and so the dipole, are those of its partly filled plane, and may be far from a real surface's. So may the line-up, where the crystals hardly bond.", "In r²SCAN's narrower gaps the two crystals' bands overlap, so charge that passes between them may make the offsets too small.", "The joined cell has rearranged, moving an atom of O in BaTiO₃ by 2.6 Å, and another search could end elsewhere."]}, "run_times": ["structure search with the learned potential PET-MAD and D3 (147 atoms): 493 s on 16 vCPUs (AMD EPYC).", "r²SCAN+rVV10 potentials and edges of a bulk crystal in our DFT code, 2 runs (5 to 6 atoms): 13 to 17 s each on 16 vCPUs (Intel Xeon).", "HSE06 band edges of a bulk crystal in our DFT code, 2 runs (5 to 6 atoms): 19 to 25 s each on 16 vCPUs (AMD EPYC, Intel Xeon).", "r²SCAN+rVV10 relaxation of a slab in our DFT code, 3 runs (42 to 147 atoms): 55 to 412 s each on 16 vCPUs (AMD EPYC).", "r²SCAN+rVV10 single point of a slab in our DFT code, 3 runs (42 to 147 atoms): 46 to 203 s each on 16 vCPUs (AMD EPYC, Intel Xeon)."]}